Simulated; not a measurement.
{"formula": "Fr2HgF4", "space_group": "I4/mmm", "property": "effective masses", "method": {"name": "r²SCAN without spin–orbit coupling or phonons, as the bare bands' conductivity masses, averaged over each edge's carriers at 300 K", "program": "The DFT code and BoltzTraP2 26.3.1", "known_error": "In our tests against HSE06 with spin–orbit coupling, r²SCAN's mean masses were 8% off for the electrons of 12 semiconductors and 13% off for the holes of nine, which were mostly too light."}, "notes": ["A carrier's mass is the harmonic mean over directions.", "The distance to the next band is the least at one k-point, among the states within 0.1 eV of the edge.", "Spin–orbit coupling on its heavy atoms can change the masses markedly.", "Values are capped at 50 mₑ. A heavier mass is only rough, and the interpolation's noise can make it far too light.", "Coordinates of k are in the reciprocal axes of the conventional cell.", "The remaining notes are on the crystal's structure and ground state.", "Nearly all the compounds of Fr from which the hull is built are copies of like elements' compounds, so a missing competing phase is likelier than usual.", "The gap of a halide in r²SCAN is typically 25 to 35% too narrow, by our tests.", "With spin–orbit coupling a gap in r²SCAN is usually too narrow, so it needn't be nearer the real one than the gap without."], "values": {"electron_mass_mₑ": 0.53, "electron_masses_by_direction_mₑ": {"in the ab plane": 0.53, "along c": 0.54}, "electron_density_of_states_mass_mₑ": 0.52, "effective_density_of_conduction_states_at_300_K_per_cm3": 9.5e+18, "conduction_bottom_at": "Γ", "distance_to_the_next_conduction_band_eV": 3.47, "hole_mass_mₑ": 1.6, "hole_masses_by_direction_mₑ": {"in the ab plane": 1.1, "along c": "over 50"}, "hole_density_of_states_mass_mₑ": 4.0, "effective_density_of_valence_states_at_300_K_per_cm3": 2e+20, "valence_top_at": "zone-boundary point k = (0.5, 0.5, 0)", "distance_to_the_next_valence_band_eV": 0.03}, "structure": {"cell": {"a": 4.682, "c": 14.849}, "sites": [["Fr", "4e", 0, 0, 0.3559], ["Hg", "2a", 0, 0, 0], ["F", "4c", 0, 0.5, 0], ["F", "4e", 0, 0, 0.1505]], "relaxed_in": "r²SCAN", "starting_structure": "a guess, made by putting other elements into another crystal's structure, with its cell estimated from like compounds, by learned potentials and a fit to DFT's volumes"}, "ground_state": {"method": "r²SCAN", "program": "dft", "energy_above_hull_meV_per_atom": 0, "magnetic_order": "none"}, "notes_on_the_results": {"notes": ["Holes, whose edge lies at the zone-boundary point k = (0.5, 0.5, 0): 1.05 mₑ in the ab plane and 540 along c, with a harmonic mean of 1.58. Their density-of-states mass, with all bands and valleys, is 3.99 mₑ. At the edge's own wavevector, the next band lies 0.10 eV lower. Among the states within 0.1 eV of the edge, that vertical distance falls to about 0.03 eV."]}, "run_times": {"this_property": ["r²SCAN single point with band energies, 2 runs (7 atoms, 75 k-points): 5 s (bands at 67 k-points) and 15 s (bands at 48 k-points) on 4 vCPUs.", "r²SCAN single point with band energies, 4 runs (7 atoms, 75 k-points): from 6 s (bands at 208 k-points) to 10 s (bands at 250 k-points) on 16 vCPUs, summing to 29 s.", "BoltzTraP2, band interpolation and Boltzmann transport (7 atoms, 3 bands, 533 irreducible k-points): 25 s on 4 vCPUs (AMD EPYC).", "Together these used 11 vCPU-minutes."]}}